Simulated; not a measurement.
{"subject": "Diffusion of O along the coincidence interface of Ir(111) with N-terminated TiN(111)", "series": ["Solutes and the host's own atoms diffusing along the coincidence interface of Ir(111) with N-terminated TiN(111), in which the moving element changes", "Diffusion of O along interfaces of Ir (fcc), in which the liner or cap changes"], "method": "Plane-wave PAW r²SCAN, at a cutoff of 570 eV, with no spin–orbit coupling, zero-point energy, tunnelling or entropy. The periodic cell has 184 sites and one defect, 10.9 Å from its images. Its size is fixed, as are the atoms at its second interface, 12.8 Å away through the Ir and 9.0 Å on the other side. The perfect crystal's cell has 108 sites, and meshes that are about as dense. A learned potential proposed the defect's forms and the hops between them, some of several atoms at once, from 4.5 Å into the Ir, where heights are negative, to 1.0 Å beyond the interface. The guest wasn't tried on the sites of the TiN or inside that, where it may lie lower. An optimiser of ours then relaxed on r²SCAN's forces the forms that might be lowest, and the forms and saddles of the lowest routes, aiming at 0.03 eV/Å, on 4 k-points and with a Gaussian smearing of 0.25 eV. Those runs had no spin. Hops in which atoms pass from site to site in a ring round the cell were left out. Each relaxed hop was traced from end to end, in steps that move no atom by more than about 1 Å, so a short one may have no points but its ends and its top. No frequencies were calculated. Each energy is a single point on 25 k-points, with a search for lower electronic states, extrapolated from a smearing of 0.15 eV. There the program solves a few k-points and interpolates to the rest, and the search's trials take a coarser mesh. The other methods are such single points on r²SCAN's deciding structures, on 25 k-points, scaled to their own volume of Ir: PBEsol (510 eV, lengths × 0.9959) and RPBE (510 eV, lengths × 1.011). Lengths, charges and moments are r²SCAN's. A route is a chain of hops that carries O on without end, at least partly along the named direction, and its migration barrier is its highest point over that defect's lowest form. Each activation energy counts from the lowest state in its own cell, so where the interface binds the mover it can have a higher one than the crystal and still carry more. An activation energy adds the cost of forming that defect from the lowest state of O in the same cell, with the host's atoms taken from or given to the perfect crystal. O was made to travel only as an interstitial.", "known_errors": "In random cases without a gap, a second search, twice as hard and on another potential, changed the easiest direction's value by 0.03 eV on average (2% of the mean value), and by over 0.1 eV in 4 of 32, and the other direction's by 0.02 eV on average (1% of the mean value), and by over 0.1 eV in 3 of 32. In tests, mostly of metals' grain boundaries, a new search in a cell of about twice the area changed the easiest direction's value by 0.15 eV on average (8% of the mean value), and by over 0.1 eV in 7 of 12, and the other direction's by 0.13 eV on average (6% of the mean value), and by over 0.1 eV in 3 of 11. One ordered boundary or interface at 0 K isn't a real one, which is more disordered and has many routes.", "lab_check": "This sort missed its lab check, of activation energies along wires' interfaces. Differences between liners or caps were off by 0.39 eV, or 128% of their measured size. Real liners and caps are often amorphous, and ours are crystals.", "clean_interface": {"method": "r²SCAN", "surface_cells_of_wire_and_partner": [16, 13], "angle_between_their_shortest_lattice_vectors_deg": 13.9, "wire_strain_percent": 0, "partner_principal_strains_percent": [0.8, 0.8], "wire_thickness_A": 12.8, "partner_thickness_A": 8.9, "wire_atoms_in_a_full_layer": 16, "wire_atoms_added_at_the_interface": -3, "wires_outer_layers": [{"atoms": 13, "spacing_from_the_partners_first_layer_A": 1.87}], "pairs_across_the_interface": {"Ir-N": {"shortest_A": 1.98, "within_2.54_A": {"pairs_per_nm2": 12.7, "mean_A": 2.0}}, "Ir-Ti": {"shortest_A": 2.95, "within_3.61_A": {"pairs_per_nm2": 29.3, "mean_A": 3.27}}}, "work_of_separation_J_m2": 2.52, "parted_face": "The faces keep the interface's own arrangement or number of atoms, so they aren't both perfect.", "work_of_adhesion_against_a_perfect_face_J_m2": 1.86, "work_of_parting_one_layer_within_the_wire_J_m2": 4.74, "found_by": "learned potentials' searches over translations and the number of the wire's atoms, with the lowest forms relaxed in r²SCAN. The orientation and termination were chosen, and the interface was kept sharp."}, "doubts": ["Some of these results are doubtful; see the notes after them."], "in_the_perfect_crystal": [{"defect": "O on a site", "searched": {"PET-MAD": {"starts": 5, "forms": 1}, "r²SCAN": {"forms": 1}}, "forms": [{"form": "A", "O": {"neighbours_A": {"Ir": [1.98, 1.98, 1.98]}, "next_atom_beyond_those_A": 2.99, "Voronoi_volume_A3": 13.6, "from_the_nearest_Ir_site_A": 1.2, "Bader_charge_e": -0.85}, "over_the_lowest_form_eV": {"r²SCAN": 0.0}}], "lowest_form_over_the_lowest_state_of_O_here_eV": {"r²SCAN": 0.0, "PBEsol": 0.0, "RPBE": 0.0}}, {"defect": "O as an interstitial", "searched": {"PET-MAD": {"starts": 23, "forms": 2, "paths": 8}, "r²SCAN": {"forms": 2, "paths": 2}}, "forms": [{"form": "A", "O": {"neighbours_A": {"Ir": [1.94, 1.94, 1.94, 1.94]}, "next_atom_beyond_those_A": 3.19, "Voronoi_volume_A3": 10.7, "Bader_charge_e": -0.95}, "over_the_lowest_form_eV": {"r²SCAN": 0.0}}, {"form": "B", "O": {"neighbours_A": {"Ir": [1.91, 1.92, 2.1, 2.11, 2.46, 2.48]}, "next_atom_beyond_those_A": 2.92, "Voronoi_volume_A3": 9.6, "Bader_charge_e": -0.93}, "over_the_lowest_form_eV": {"r²SCAN": 2.51}}], "lowest_form_over_the_lowest_state_of_O_here_eV": {"r²SCAN": 0.3, "PBEsol": 0.3, "RPBE": 0.42}, "main_hops": [{"hop": 1, "between_forms": ["A", "B"], "atoms_that_move_A": [["O", 1.28]], "O_at_the_top": {"neighbours_A": {"Ir": [1.91, 1.91, 1.91]}, "next_atom_beyond_those_A": 2.51, "Voronoi_volume_A3": 9.9, "Bader_charge_e": -0.94}, "top_over_its_two_ends_eV": {"r²SCAN": [2.56, 0.05]}, "top_over_the_lowest_form_eV": {"r²SCAN": 2.56}}], "lowest_route_in_any_direction": {"hops_in_a_repeat": 2, "repeat_A": 2.72, "highest_hop": 1, "migration_barrier_eV": {"r²SCAN": 2.56, "PBEsol": 2.35, "RPBE": 2.21}}}], "at_the_interface": [{"defect": "O on a site", "searched": {"PET-MAD": {"starts": 45, "forms": 33}, "r²SCAN": {"forms": 4}}, "forms": [{"form": "A", "O": {"height_A": -1.48, "neighbours_A": {"Ir": [2.08, 2.09, 2.11]}, "next_atom_beyond_those_A": 2.83, "Voronoi_volume_A3": 15.7, "from_the_nearest_Ir_site_A": 1.9, "Bader_charge_e": -0.82}, "over_the_lowest_form_eV": {"r²SCAN": 0.0}}, {"form": "B", "O": {"height_A": -1.22, "neighbours_A": {"Ir": [1.95, 2.04]}, "next_atom_beyond_those_A": 2.46, "Voronoi_volume_A3": 17.0, "from_the_nearest_Ir_site_A": 1.25, "Bader_charge_e": -0.78}, "over_the_lowest_form_eV": {"r²SCAN": 0.0}}, {"form": "C", "O": {"height_A": -1.86, "neighbours_A": {"Ir": [1.98, 2.06, 2.06]}, "next_atom_beyond_those_A": 2.87, "Voronoi_volume_A3": 15.3, "from_the_nearest_Ir_site_A": 0.95, "Bader_charge_e": -0.84}, "over_the_lowest_form_eV": {"r²SCAN": 0.07}}], "lowest_form_over_the_lowest_state_of_O_here_eV": {"r²SCAN": 0.82, "PBEsol": 0.9, "RPBE": 0.44}}, {"defect": "O as an interstitial", "searched": {"PET-MAD": {"starts": 224, "forms": 182, "paths": 669}, "r²SCAN": {"forms": 43, "paths": 22, "further_tops_looked_at": 49}}, "forms": [{"form": "A", "O": {"height_A": -1.26, "neighbours_A": {"Ir": [1.97, 2.04, 2.07]}, "next_atom_beyond_those_A": 2.57, "Voronoi_volume_A3": 14.4, "Bader_charge_e": -0.86}, "atoms_between_sites": ["Ir", "O"], "host_atoms_well_off_their_sites": 1, "over_the_lowest_form_eV": {"r²SCAN": 0.0}}, {"form": "B", "O": {"height_A": -1.27, "neighbours_A": {"Ir": [1.96, 2.03, 2.03]}, "next_atom_beyond_those_A": 2.51, "Voronoi_volume_A3": 14.3, "Bader_charge_e": -0.87}, "atoms_between_sites": ["Ir", "Ir", "O"], "host_atoms_well_off_their_sites": 2, "over_the_lowest_form_eV": {"r²SCAN": 0.17}}, {"form": "C", "O": {"height_A": -1.22, "neighbours_A": {"Ir": [2.01, 2.01, 2.05]}, "next_atom_beyond_those_A": 2.47, "Voronoi_volume_A3": 12.8, "Bader_charge_e": -0.86}, "over_the_lowest_form_eV": {"r²SCAN": 0.47}}, {"form": "D", "O": {"height_A": -1.22, "neighbours_A": {"Ir": [2.0, 2.02, 2.05]}, "next_atom_beyond_those_A": 2.51, "Voronoi_volume_A3": 13.1, "Bader_charge_e": -0.86}, "atoms_between_sites": ["Ir", "O"], "host_atoms_well_off_their_sites": 1, "over_the_lowest_form_eV": {"r²SCAN": 0.53}}, {"form": "E", "O": {"height_A": -1.19, "neighbours_A": {"Ir": [2.0, 2.04, 2.05]}, "next_atom_beyond_those_A": 2.41, "Voronoi_volume_A3": 12.5, "Bader_charge_e": -0.85}, "over_the_lowest_form_eV": {"r²SCAN": 0.68}}, {"form": "F", "O": {"height_A": -1.27, "neighbours_A": {"Ir": [1.97, 2.02, 2.03]}, "next_atom_beyond_those_A": 2.51, "Voronoi_volume_A3": 14.4, "Bader_charge_e": -0.87}, "atoms_between_sites": ["Ir", "Ir", "O"], "host_atoms_well_off_their_sites": 2, "over_the_lowest_form_eV": {"r²SCAN": 0.79}}, {"form": "G", "O": {"height_A": -1.24, "neighbours_A": {"Ir": [1.99, 2.09, 2.17]}, "next_atom_beyond_those_A": 2.57, "Voronoi_volume_A3": 14.7, "Bader_charge_e": -0.84}, "atoms_between_sites": ["Ir", "Ir", "Ir", "O"], "host_atoms_well_off_their_sites": 3, "over_the_lowest_form_eV": {"r²SCAN": 1.08}}, {"form": "H", "O": {"height_A": -0.48, "neighbours_A": {"Ir": [1.99, 2.06], "Ti": [2.1]}, "next_atom_beyond_those_A": 2.35, "Voronoi_volume_A3": 11.6, "Bader_charge_e": -0.92}, "atoms_between_sites": ["Ir", "Ir", "O"], "host_atoms_well_off_their_sites": 2, "over_the_lowest_form_eV": {"r²SCAN": 1.24}}], "lowest_form_over_the_lowest_state_of_O_here_eV": {"r²SCAN": 0.0, "PBEsol": 0.0, "RPBE": 0.0}, "main_hops": [{"hop": 1, "between_forms": ["B", "E"], "atoms_that_move_A": [["Ir", 1.69], ["Ir", 1.6], ["O", 0.88]], "O_at_the_top": {"height_A": -1.23, "neighbours_A": {"Ir": [1.92, 1.98, 1.99]}, "next_atom_beyond_those_A": 2.63, "Voronoi_volume_A3": 13.7, "Bader_charge_e": -0.89}, "top_over_its_two_ends_eV": {"r²SCAN": [1.19, 0.68]}, "top_over_the_lowest_form_eV": {"r²SCAN": 1.36}}, {"hop": 2, "between_forms": ["F", "C"], "atoms_that_move_A": [["O", 2.1], ["Ir", 1.6], ["Ir", 1.41]], "O_at_the_top": {"height_A": -1.36, "neighbours_A": {"Ir": [2.08, 2.12, 2.21, 2.23]}, "next_atom_beyond_those_A": 2.76, "Voronoi_volume_A3": 13.3, "Bader_charge_e": -0.89}, "top_over_its_two_ends_eV": {"r²SCAN": [0.74, 1.06]}, "top_over_the_lowest_form_eV": {"r²SCAN": 1.53}}, {"hop": 3, "between_forms": ["D", "H"], "atoms_that_move_A": [["Ir", 1.84], ["O", 1.34], ["Ir", 0.92], ["Ir", 0.84]], "O_at_the_top": {"height_A": -0.56, "neighbours_A": {"Ir": [2.05, 2.11, 2.4], "Ti": [2.13], "N": [2.4, 2.41, 2.43]}, "next_atom_beyond_those_A": 2.94, "Voronoi_volume_A3": 12.1, "Bader_charge_e": -0.92}, "top_over_its_two_ends_eV": {"r²SCAN": [1.06, 0.35]}, "top_over_the_lowest_form_eV": {"r²SCAN": 1.59}}, {"hop": 4, "between_forms": ["G", "F"], "atoms_that_move_A": [["Ir", 1.79]], "Ir_at_the_top": {"height_A": -1.01, "neighbours_A": {"N": [1.96], "O": [2.01]}, "next_atom_beyond_those_A": 2.48, "Voronoi_volume_A3": 15.6, "Bader_charge_e": 0.55}, "top_over_its_two_ends_eV": {"r²SCAN": [0.59, 0.88]}, "top_over_the_lowest_form_eV": {"r²SCAN": 1.67}}], "lowest_route_along_[-101]": {"hops_in_a_repeat": 19, "repeat_A": {"[-101]": 5.44, "[1-21]": 9.42}, "highest_hop": 4, "migration_barrier_eV": {"r²SCAN": 1.67, "PBEsol": 1.73, "RPBE": 1.53}}, "lowest_route_along_[1-21]": {"hops_in_a_repeat": 19, "repeat_A": {"[-101]": 5.44, "[1-21]": 9.42}, "highest_hop": 4, "migration_barrier_eV": {"r²SCAN": 1.67, "PBEsol": 1.73, "RPBE": 1.53}}}], "result": {"in the perfect crystal": {"carried_in_r²SCAN_by": "O as an interstitial", "activation_energy_eV": {"r²SCAN": 2.86, "PBEsol": 2.65, "RPBE": 2.63}}, "along [-101]": {"carried_in_r²SCAN_by": "O as an interstitial", "activation_energy_eV": {"r²SCAN": 1.67, "PBEsol": 1.73, "RPBE": 1.53}}, "along [1-21]": {"carried_in_r²SCAN_by": "O as an interstitial", "activation_energy_eV": {"r²SCAN": 1.67, "PBEsol": 1.73, "RPBE": 1.53}}, "segregation_energy_eV_negative_if_bound": {"r²SCAN": -2.55, "PBEsol": -2.76, "RPBE": -2.36}, "easiest_top_over_the_lowest_state_in_the_perfect_crystal_eV": {"r²SCAN": -0.88, "PBEsol": -1.03, "RPBE": -0.83}, "easiest_direction_less_the_perfect_crystal_eV": {"r²SCAN": -1.19, "PBEsol": -0.92, "RPBE": -1.1}, "agreement": "The methods agree on the sign. In r²SCAN, PBEsol and RPBE the activation energy is lower along the interface. They span 0.27 eV, or 23% of the largest.", "with_the_segregation_energy_counted": {"about": "That difference plus the segregation energy is the change in the activation energy of the flux of O, while it's dilute and in equilibrium with the perfect crystal. A strongly bound one soon fills its sites, and then gains less.", "easiest_direction_less_the_perfect_crystal_eV": {"r²SCAN": -3.75, "PBEsol": -3.68, "RPBE": -3.46}, "agreement": "The methods agree on the sign. In r²SCAN, PBEsol and RPBE that flux has a lower activation energy along the interface. They span 0.29 eV, or 8% of the largest."}, "log10_rates": {"about": "The common logarithm of (kT/h) exp(−E/kT), per second, with that activation energy as E. The prefactor is assumed, and entropies and correlation are left out, so it may be off by a few powers of ten.", "at_100_C": {"easiest direction": {"r²SCAN": -9.7, "PBEsol": -10.5, "RPBE": -7.8, "spread": 2.7}, "perfect crystal": {"r²SCAN": -25.7, "PBEsol": -22.9, "RPBE": -22.6, "spread": 3.1}}, "at_400_C": {"easiest direction": {"r²SCAN": 0.6, "PBEsol": 0.2, "RPBE": 1.7, "spread": 1.5}, "perfect crystal": {"r²SCAN": -8.3, "PBEsol": -6.7, "RPBE": -6.5, "spread": 1.8}}}}, "structures": {"of": "O as an interstitial, at the interface, relaxed in r²SCAN", "cell_A": [[10.8748, 0.0, 0.0], [-5.4374, 9.4178, 0.0], [0.0246, 1.0838, 21.7513]], "interface_at_z_A": 10.88, "symbols": "Ir Ir Ir Ir Ir Ir Ir Ir Ir Ir Ir Ir Ir Ir Ir Ir Ti Ti Ti Ti Ti Ti Ti Ti Ti Ti Ti Ti Ti N N N N N N N N N N N N N Ir Ir Ir Ir Ir Ir Ir Ir Ir Ir Ir Ir Ir Ir Ir Ir Ir Ir Ir Ir Ir Ir Ir Ir Ir Ir Ir Ir Ir Ir Ir Ir Ir Ir Ir Ir Ir Ir Ir Ir Ir Ir Ir Ir Ir Ir Ir Ir Ir Ir Ir Ir Ir Ir Ir Ir Ir Ir Ir Ir Ir Ir Ir Ir Ir Ir Ir Ir Ir Ir Ir Ir Ir Ir Ir Ir Ir N N N N N N N N N N N N N Ti Ti Ti Ti Ti Ti Ti Ti Ti Ti Ti Ti Ti N N N N N N N N N N N N N Ti Ti Ti Ti Ti Ti Ti Ti Ti Ti Ti Ti Ti N N N N N N N N N N N N N O", "lowest_form_A": [[5.29, 10.16, 20.67], [9.23, 3.09, 20.64], [7.95, 5.56, 20.82], [6.76, 7.88, 20.67], [-2.85, 10.26, 20.67], [1.11, 3.15, 20.68], [-0.32, 5.43, 20.66], [-1.41, 7.91, 20.64], [-0.14, 10.37, 20.66], [3.84, 3.27, 20.67], [2.39, 5.57, 20.67], [1.18, 7.92, 20.71], [2.51, 10.25, 20.71], [6.53, 3.37, 20.66], [5.17, 5.69, 20.64], [3.86, 7.93, 20.71], [-1.74, 6.81, 17.89], [-3.87, 8.96, 17.81], [6.26, 5.95, 17.87], [-0.41, 1.74, 17.83], [4.16, 8.18, 17.8], [3.39, 5.27, 17.8], [8.43, 3.88, 17.87], [7.55, 0.94, 17.8], [1.25, 7.51, 17.8], [0.48, 4.67, 17.81], [5.47, 3.04, 17.79], [-0.9, 9.64, 17.83], [2.5, 2.42, 17.76], [-3.46, 7.29, 18.78], [5.38, 9.48, 18.75], [4.62, 6.47, 18.8], [8.8, 2.2, 18.81], [2.51, 8.69, 18.97], [1.76, 5.81, 18.75], [6.7, 4.22, 18.77], [5.82, 1.37, 18.75], [-0.46, 7.97, 18.8], [-1.16, 5.14, 18.77], [3.79, 3.55, 18.68], [-2.59, 10.16, 18.69], [0.88, 2.96, 18.69], [-4.25, 8.41, 1.11], [-0.22, 1.32, 1.11], [-1.59, 3.66, 1.15], [-2.88, 6.08, 1.15], [-1.55, 8.44, 1.12], [2.5, 1.36, 1.09], [1.12, 3.68, 1.11], [-0.19, 6.04, 1.11], [1.14, 8.42, 1.14], [5.2, 1.39, 1.11], [3.84, 3.71, 1.11], [2.5, 6.04, 1.14], [3.88, 8.41, 1.13], [7.9, 1.33, 1.1], [6.54, 3.73, 1.14], [5.23, 6.09, 1.1], [-2.92, 7.64, 3.33], [1.15, 0.59, 3.33], [-0.22, 2.93, 3.32], [-1.57, 5.28, 3.36], [-0.2, 7.65, 3.34], [3.86, 0.59, 3.35], [2.5, 2.94, 3.34], [1.16, 5.29, 3.34], [2.52, 7.64, 3.32], [6.58, 0.57, 3.31], [5.23, 2.94, 3.37], [3.88, 5.29, 3.32], [5.25, 7.64, 3.31], [9.3, 0.57, 3.31], [7.94, 2.92, 3.34], [6.6, 5.28, 3.32], [-1.55, 6.86, 5.56], [-2.92, 9.23, 5.55], [1.17, 2.18, 5.54], [-0.18, 4.51, 5.55], [1.16, 6.87, 5.56], [-0.21, 9.22, 5.55], [3.87, 2.17, 5.57], [2.54, 4.54, 5.56], [3.89, 6.89, 5.56], [2.51, 9.22, 5.56], [6.58, 2.15, 5.56], [5.25, 4.52, 5.55], [6.61, 6.86, 5.54], [5.24, 9.22, 5.52], [9.32, 2.15, 5.55], [7.97, 4.5, 5.57], [-0.17, 6.11, 7.78], [-1.6, 8.47, 7.79], [2.51, 1.44, 7.76], [1.23, 3.78, 7.79], [2.58, 6.14, 7.76], [1.12, 8.5, 7.77], [5.18, 1.41, 7.8], [3.95, 3.79, 7.78], [5.31, 6.1, 7.76], [3.94, 8.5, 7.69], [7.93, 1.37, 7.76], [6.62, 3.69, 7.78], [-2.9, 6.04, 7.78], [-4.26, 8.44, 7.73], [-0.16, 1.4, 7.72], [-1.51, 3.7, 7.78], [1.3, 5.47, 9.94], [-0.26, 7.74, 9.94], [3.46, 0.6, 9.97], [2.81, 3.19, 9.96], [2.47, 7.88, 9.98], [6.42, 0.75, 9.93], [6.66, 5.07, 9.92], [4.06, 5.63, 9.98], [-4.78, 9.66, 9.97], [8.21, 2.72, 9.95], [-1.47, 5.22, 9.93], [-3.04, 7.54, 9.91], [0.06, 2.9, 9.94], [8.74, 2.11, 11.79], [6.63, 4.35, 11.79], [5.88, 1.36, 11.76], [4.55, 6.46, 11.76], [3.67, 3.52, 11.76], [2.93, 0.64, 11.88], [2.5, 8.63, 11.83], [1.59, 5.7, 11.9], [0.74, 2.84, 11.82], [5.42, 9.38, 11.83], [-0.41, 7.9, 11.92], [-1.32, 5.06, 11.91], [-3.38, 7.23, 11.85], [-0.92, 3.33, 12.77], [7.86, 5.54, 12.78], [7.08, 2.65, 12.69], [5.78, 7.67, 12.76], [4.91, 4.75, 12.67], [4.22, 1.85, 12.67], [3.74, 9.86, 12.81], [2.88, 6.93, 12.74], [2.01, 3.99, 12.76], [1.23, 1.12, 12.74], [0.86, 9.12, 12.8], [-0.05, 6.21, 12.82], [-2.09, 8.38, 12.8], [8.33, 3.83, 14.11], [6.24, 6.0, 14.1], [5.41, 3.1, 14.06], [4.16, 8.16, 14.08], [3.33, 5.26, 14.08], [2.48, 2.37, 14.09], [7.51, 0.93, 14.09], [1.24, 7.45, 14.13], [0.38, 4.55, 14.13], [-0.45, 1.67, 14.09], [-0.85, 9.62, 14.11], [-1.71, 6.73, 14.15], [-3.79, 8.9, 14.12], [-1.29, 5.05, 15.33], [-3.38, 7.23, 15.33], [6.67, 4.31, 15.29], [5.39, 9.41, 15.3], [4.6, 6.51, 15.29], [3.76, 3.59, 15.25], [8.72, 2.13, 15.3], [2.51, 8.65, 15.31], [1.69, 5.78, 15.3], [0.77, 2.87, 15.28], [5.85, 1.38, 15.27], [-0.42, 7.93, 15.34], [-2.53, 10.12, 15.27], [7.92, 5.53, 16.53], [5.82, 7.71, 16.5], [5.01, 4.8, 16.47], [3.74, 9.88, 16.51], [2.92, 6.98, 16.51], [2.09, 4.09, 16.44], [7.1, 2.62, 16.49], [0.83, 9.15, 16.51], [0.0, 6.27, 16.5], [-0.86, 3.37, 16.49], [4.17, 1.9, 16.44], [-2.11, 8.43, 16.49], [1.23, 1.2, 16.46], [4.23, 8.82, 9.61]], "top_of_the_easiest_route_A": [[5.29, 10.16, 20.67], [9.23, 3.09, 20.64], [7.95, 5.56, 20.82], [6.76, 7.88, 20.67], [-2.85, 10.26, 20.67], [1.11, 3.15, 20.68], [-0.32, 5.43, 20.66], [-1.41, 7.91, 20.64], [-0.14, 10.37, 20.66], [3.84, 3.27, 20.67], [2.39, 5.57, 20.67], [1.18, 7.92, 20.71], [2.51, 10.25, 20.71], [6.53, 3.37, 20.66], [5.17, 5.69, 20.64], [3.86, 7.93, 20.71], [-1.74, 6.81, 17.89], [-3.87, 8.96, 17.81], [6.26, 5.95, 17.87], [-0.41, 1.74, 17.83], [4.16, 8.18, 17.8], [3.39, 5.27, 17.8], [8.43, 3.88, 17.87], [7.55, 0.94, 17.8], [1.25, 7.51, 17.8], [0.48, 4.67, 17.81], [5.47, 3.04, 17.79], [-0.9, 9.64, 17.83], [2.5, 2.42, 17.76], [-3.46, 7.29, 18.78], [5.38, 9.48, 18.75], [4.62, 6.47, 18.8], [8.8, 2.2, 18.81], [2.51, 8.69, 18.97], [1.76, 5.81, 18.75], [6.7, 4.22, 18.77], [5.82, 1.37, 18.75], [-0.46, 7.97, 18.8], [-1.16, 5.14, 18.77], [3.79, 3.55, 18.68], [-2.59, 10.16, 18.69], [0.88, 2.96, 18.69], [-4.24, 8.38, 1.11], [-0.21, 1.29, 1.11], [-1.58, 3.62, 1.14], [-2.88, 6.05, 1.15], [-1.54, 8.4, 1.11], [2.51, 1.32, 1.1], [1.13, 3.64, 1.11], [-0.18, 6.0, 1.1], [1.14, 8.39, 1.13], [5.2, 1.35, 1.1], [3.84, 3.68, 1.11], [2.51, 6.0, 1.13], [3.88, 8.38, 1.13], [7.91, 1.3, 1.11], [6.54, 3.7, 1.15], [5.24, 6.06, 1.1], [-2.91, 7.58, 3.34], [1.15, 0.53, 3.32], [-0.21, 2.88, 3.32], [-1.55, 5.22, 3.35], [-0.19, 7.57, 3.32], [3.87, 0.51, 3.35], [2.52, 2.87, 3.36], [1.17, 5.22, 3.32], [2.53, 7.57, 3.32], [6.6, 0.51, 3.32], [5.25, 2.86, 3.34], [3.9, 5.23, 3.31], [5.26, 7.58, 3.31], [9.31, 0.52, 3.31], [7.95, 2.86, 3.33], [6.62, 5.22, 3.32], [-1.55, 6.78, 5.56], [-2.93, 9.14, 5.56], [1.17, 2.08, 5.54], [-0.17, 4.44, 5.56], [1.18, 6.78, 5.56], [-0.2, 9.12, 5.53], [3.89, 2.07, 5.55], [2.55, 4.44, 5.54], [3.9, 6.78, 5.54], [2.53, 9.13, 5.53], [6.61, 2.06, 5.55], [5.27, 4.42, 5.52], [6.61, 6.77, 5.55], [5.24, 9.14, 5.54], [9.34, 2.07, 5.54], [7.98, 4.42, 5.57], [-0.15, 6.03, 7.79], [-1.6, 8.36, 7.78], [2.5, 1.33, 7.77], [1.26, 3.7, 7.78], [2.6, 6.01, 7.77], [1.16, 8.36, 7.74], [5.22, 1.24, 7.72], [3.94, 3.63, 7.7], [5.34, 5.89, 7.71], [3.9, 8.34, 7.71], [7.98, 1.24, 7.74], [6.63, 3.53, 7.8], [-2.9, 5.95, 7.79], [-4.29, 8.35, 7.76], [-0.18, 1.29, 7.77], [-1.48, 3.62, 7.77], [1.28, 5.38, 9.93], [-0.26, 7.72, 9.92], [3.5, 0.53, 9.98], [2.94, 3.19, 9.96], [1.85, 9.45, 10.02], [5.58, 2.24, 10.04], [6.62, 4.95, 9.94], [4.38, 6.66, 9.86], [-4.61, 9.76, 9.96], [8.22, 2.66, 9.93], [-1.46, 5.17, 9.94], [-3.05, 7.47, 9.92], [0.12, 2.88, 9.93], [8.71, 2.23, 11.83], [6.62, 4.47, 11.86], [5.83, 1.54, 11.87], [4.52, 6.61, 11.82], [3.67, 3.72, 11.76], [2.92, 0.72, 11.88], [2.42, 8.77, 11.83], [1.63, 5.86, 11.82], [0.73, 2.91, 11.84], [5.41, 9.49, 11.74], [-0.42, 8.0, 11.88], [-1.32, 5.12, 11.92], [-3.37, 7.31, 11.87], [-0.92, 3.41, 12.79], [7.88, 5.64, 12.8], [7.05, 2.78, 12.78], [5.81, 7.81, 12.74], [4.9, 4.92, 12.71], [4.12, 2.02, 12.68], [3.73, 9.96, 12.76], [2.86, 7.1, 12.79], [1.99, 4.15, 12.7], [1.23, 1.22, 12.76], [0.81, 9.27, 12.78], [-0.04, 6.31, 12.78], [-2.08, 8.48, 12.81], [8.33, 3.91, 14.14], [6.23, 6.08, 14.12], [5.39, 3.18, 14.09], [4.15, 8.26, 14.07], [3.31, 5.35, 14.08], [2.47, 2.45, 14.08], [7.5, 1.01, 14.11], [1.22, 7.52, 14.12], [0.38, 4.63, 14.12], [-0.47, 1.73, 14.09], [-0.87, 9.69, 14.12], [-1.71, 6.8, 14.15], [-3.81, 8.97, 14.1], [-1.29, 5.12, 15.33], [-3.4, 7.29, 15.32], [6.66, 4.38, 15.31], [5.37, 9.46, 15.28], [4.58, 6.58, 15.29], [3.75, 3.66, 15.24], [8.72, 2.19, 15.31], [2.49, 8.72, 15.31], [1.68, 5.83, 15.3], [0.79, 2.93, 15.28], [5.82, 1.44, 15.29], [-0.42, 7.98, 15.33], [-2.54, 10.16, 15.28], [7.92, 5.57, 16.53], [5.82, 7.75, 16.5], [5.0, 4.84, 16.47], [3.74, 9.92, 16.51], [2.92, 7.03, 16.51], [2.08, 4.13, 16.44], [7.09, 2.66, 16.49], [0.82, 9.19, 16.51], [-0.0, 6.31, 16.5], [-0.86, 3.4, 16.49], [4.16, 1.94, 16.44], [-2.12, 8.47, 16.49], [1.22, 1.24, 16.45], [3.6, 8.5, 9.68]]}, "notes_on_the_results": {"doubts": ["For O as an interstitial, at the interface: the host can rebuild around it into a structure that is 0.61 eV lower in r²SCAN, at the relaxations' settings. That was set aside, so its forms here are only metastable, and a route through rebuilt ones might have a lower top.", "For O as an interstitial, at the interface: its lowest form also has Ir of the clean cell over 0.7 Å from any site, as when the guest pushes an atom aside or takes its place, or the other material flexes."]}, "run_times": ["search for forms and paths on the learned potential PET-MAD, 28 runs (108 to 185 atoms): 3 to 5,161 s each on 8 vCPUs (AMD EPYC, AMD EPYC 9755, Intel Xeon).", "search for forms and paths on the learned potential PET-MAD, 2 runs (185 atoms): 101 to 12,210 s each on 16 vCPUs (AMD EPYC, AMD EPYC 9755).", "r²SCAN relaxations of forms, paths and saddles in the DFT code, 69 runs (184 to 185 atoms): 171 to 4,960 s each on 16 vCPUs (AMD EPYC, AMD EPYC 9755, Intel Xeon, Intel Xeon 6975P-C, Intel Xeon Platinum 8488C).", "r²SCAN single point, with a search for lower electronic states, in the DFT code, 18 runs (109 to 185 atoms): 42 to 76 s each on one H100.", "PBEsol stresses of the perfect crystal, for its lattice, in the DFT code (1 atoms): 5 s on 16 vCPUs (AMD EPYC).", "PBEsol single point, with a search for lower electronic states, in the DFT code, 6 runs (108 to 185 atoms): 28 to 37 s each on one H100.", "RPBE stresses of the perfect crystal, for its lattice, in the DFT code (1 atoms): 5 s on 16 vCPUs (AMD EPYC).", "RPBE single point, with a search for lower electronic states, in the DFT code, 6 runs (108 to 185 atoms): 30 to 42 s each on one H100.", "r²SCAN relaxations of forms, paths and saddles in the DFT code, 24 runs (185 atoms): 11 to 68 s each on one H100.", "force constants on the learned potential PET-MAD, from which DFT's optimiser starts, 10 runs (185 atoms): 74 to 113 s each on 8 vCPUs (AMD EPYC 9755).", "r²SCAN single point, with a search for lower electronic states, in the DFT code, 2 runs (108 to 184 atoms): 49 to 69 s each on one H200.", "r²SCAN relaxations of forms, paths and saddles in the DFT code, 5 runs (108 to 109 atoms): 278 to 2,405 s each on 8 vCPUs (AMD EPYC, Intel Xeon).", "r²SCAN single point, with a search for lower electronic states, in the DFT code (108 atoms): 643 s on 16 vCPUs (Intel Xeon 6975P-C).", "PBEsol single point, with a search for lower electronic states, in the DFT code, 2 runs (109 atoms): 147 to 233 s each on 16 vCPUs (AMD EPYC 9755, Intel Xeon).", "RPBE single point, with a search for lower electronic states, in the DFT code, 2 runs (109 atoms): 209 to 275 s each on 16 vCPUs (AMD EPYC 9755, Intel Xeon).", "PBEsol single point, with a search for lower electronic states, in the DFT code (108 atoms): 22 s on one H200.", "RPBE single point, with a search for lower electronic states, in the DFT code (108 atoms): 22 s on one H200."]}